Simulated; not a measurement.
{"series": "Clusters of 6 atoms on bare GaAs(110)", "what_changes": "the metal", "about": "These values are gathered from the members' own records, and the series may have further members that aren't given here. A pair of members is compared in the methods that have both. The methods disagree on it if two put it in opposite orders, each by more than any stated margin, and it's otherwise too close to tell if one is within that margin. Signs are counted likewise. A percentage is null where the mean size is within the margin. Agreement between methods doesn't show that they're right.", "quantities": [{"quantity": "heaped less flat, for the whole cluster (positive if flat is lower), in eV", "methods_and_checks": ["Slab DFT in our DFT code, on the lowest flat and heaped clusters that a search with learned potentials and DFT found. Each semilocal method relaxed those, and any hybrid's or VASP's values are single points. A positive binding is a gain. One that breaks or much stretches a bond of the slab counts as reacted, and is used only where no other was found, or where most clusters react. A cluster is heaped if an atom sits on top of others, or stands over 1.2 Å above one and clearly further from the slab, so an upright one counts. Any other is called flat, and can be tilted, puckered or even three-dimensional. Either may be a saddle. This method missed our own marks against measurements. In r²SCAN+rVV10, dimers' binding on metals had a median error of 47% (0.09 eV; always guessing the measured median gives 34%), too strong in 6 of 14, with the right sign in 10 of 11 changes over 0.1 eV. Lone atoms' binding, nearly all on metals, had a median error of 26% (0.53 eV; always guessing the measured median gives 15%), too strong in 21 of 26, with the right sign in 48 of 62 changes over 0.1 eV. Whether the flat cluster of six is the lower gave the observed wetting in 50 of 59 pairs, and wrongly said 'wets' in 9 and 'does not wet' in 0, while guessing that metals alone are wetted gets 50. No nitride, silica or passivated face was among these. The search can miss a form's lowest cluster, and the slab, its mesh or a sheet's cell can be too small. A search of twice the effort from another seed, on 25 random pairs whose surface mostly stays intact, ended over 0.1 eV lower for 8 of 129 structures and as much higher for 1 (by at most 1.2 eV, or 11% of that one's binding against free atoms). It found 6 forms that the first hadn't, and missed 3. With a denser mesh (and a metal one layer thicker) or a wider sheet, the binding per atom of 12 clusters of four against free atoms moved by at most 0.09 eV (2%). Heaped less flat moved by at most 0.11 eV (10% of its mean size), but for one case whose new search missed the lowest heap, by 2.0 eV."], "members": [{"member": "Ag", "note": "Its flat form's atoms differ in height by 1.0 Å, so that form isn't a level layer. Its own record lists doubts.", "r²SCAN+rVV10": 0.4, "PBEsol": 0.34, "rev-vdW-DF2": 0.31, "HSE06+D3(BJ)": 0.66}, {"member": "Al", "note": "Its flat form's atoms differ in height by 1.4 Å, so that form isn't a level layer. Its own record lists doubts.", "r²SCAN+rVV10": 0.56, "PBEsol": 0.39, "rev-vdW-DF2": 0.52, "HSE06+D3(BJ)": 0.57}, {"member": "Au", "note": "Its flat form's atoms differ in height by 0.9 Å, so that form isn't a level layer. Its own record lists doubts.", "r²SCAN+rVV10": 0.25, "PBEsol": 0.34, "rev-vdW-DF2": 0.22, "HSE06+D3(BJ)": 0.39}, {"member": "Bi", "r²SCAN+rVV10": -0.35, "PBEsol": -0.33, "rev-vdW-DF2": -0.29, "HSE06+D3(BJ)": -0.33}, {"member": "Cu", "note": "Its flat form's atoms differ in height by 0.9 Å, so that form isn't a level layer. Its heaped form reaches 2.2 Å deeper than the flat one, into the surface or a hollow of it, and so isn't a mound on top. Its own record lists doubts.", "r²SCAN+rVV10": -0.25, "PBEsol": -0.6, "rev-vdW-DF2": -0.32, "HSE06+D3(BJ)": -0.74}, {"member": "Fe", "note": "Its flat form's atoms differ in height by 1.5 Å, so that form isn't a level layer. Its heaped form reaches 1.0 Å deeper than the flat one, into the surface or a hollow of it, and so isn't a mound on top. A reacted structure lies 2.1 eV lower in r²SCAN+rVV10. Its own record lists doubts.", "r²SCAN+rVV10": -1.23, "rev-vdW-DF2": -1.54, "HSE06+D3(BJ)": -0.24}, {"member": "In", "note": "Its flat form's atoms differ in height by 1.6 Å, so that form isn't a level layer. Its own record lists doubts.", "r²SCAN+rVV10": 0.59, "PBEsol": 0.56, "HSE06+D3(BJ)": 0.61}, {"member": "Mg", "note": "Its flat form's atoms differ in height by 2.0 Å, so that form isn't a level layer. Its own record lists doubts.", "r²SCAN+rVV10": 0.67, "PBEsol": 0.6, "rev-vdW-DF2": 0.6, "HSE06+D3(BJ)": 0.66}, {"member": "Mn", "note": "Its flat form's atoms differ in height by 1.0 Å, so that form isn't a level layer. Its own record lists doubts.", "r²SCAN+rVV10": 0.15, "PBEsol": 0.23, "rev-vdW-DF2": 0.18, "HSE06+D3(BJ)": 0.09}, {"member": "Nb", "note": "Its flat form's atoms differ in height by 2.2 Å, so that form isn't a level layer. Its heaped form reaches 1.1 Å deeper than the flat one, into the surface or a hollow of it, and so isn't a mound on top. A reacted structure lies 3.0 eV lower in r²SCAN+rVV10. In PBEsol and rev-vdW-DF2 its lone adatom is another, from a wider search. Its own record lists doubts.", "r²SCAN+rVV10": -1.44, "PBEsol": -1.8, "HSE06+D3(BJ)": -1.79}, {"member": "Pd", "note": "Its flat form's atoms differ in height by 1.0 Å, so that form isn't a level layer. A reacted structure lies 0.7 eV lower in r²SCAN+rVV10. Its own record lists doubts.", "r²SCAN+rVV10": -0.77, "rev-vdW-DF2": -0.54, "HSE06+D3(BJ)": -1.06}, {"member": "Re", "note": "Its flat form's atoms differ in height by 1.7 Å, so that form isn't a level layer. A reacted structure lies 1.4 eV lower in r²SCAN+rVV10. Its own record lists doubts.", "r²SCAN+rVV10": -2.35, "HSE06+D3(BJ)": -2.22}, {"member": "Sb", "r²SCAN+rVV10": -0.5, "PBEsol": -0.45, "rev-vdW-DF2": -0.41, "HSE06+D3(BJ)": -0.5}, {"member": "Sn", "note": "Its flat form's atoms differ in height by 1.3 Å, so that form isn't a level layer. Its own record lists doubts.", "r²SCAN+rVV10": 0.21, "PBEsol": 0.28, "rev-vdW-DF2": 0.37, "HSE06+D3(BJ)": 0.39}], "agreement": {"margin": 0.05, "all methods": {"on_each_member's_sign": {"agree": 14, "disagree": 0}, "on_each_pair's_order": {"agree": 74, "disagree": 9, "too_close_to_tell": 8}}, "HSE06+D3(BJ) against r²SCAN+rVV10": {"on_each_member's_sign": {"agree": 14, "disagree": 0}, "on_each_pair's_order": {"agree": 79, "disagree": 7, "too_close_to_tell": 5}, "mean_difference": 0.0393, "mean_absolute_difference_as_percent_of_the_mean_size": 30.3, "mean_absolute_difference_in_changes_between_members_as_percent_of_their_mean_size": 35.3}, "PBEsol against r²SCAN+rVV10": {"on_each_member's_sign": {"agree": 11, "disagree": 0}, "on_each_pair's_order": {"agree": 46, "disagree": 2, "too_close_to_tell": 7}, "mean_difference": -0.0664, "mean_absolute_difference_as_percent_of_the_mean_size": 25.1, "mean_absolute_difference_in_changes_between_members_as_percent_of_their_mean_size": 26.3}, "rev-vdW-DF2 against r²SCAN+rVV10": {"on_each_member's_sign": {"agree": 11, "disagree": 0}, "on_each_pair's_order": {"agree": 51, "disagree": 1, "too_close_to_tell": 3}, "mean_difference": -0.00364, "mean_absolute_difference_as_percent_of_the_mean_size": 22.1, "mean_absolute_difference_in_changes_between_members_as_percent_of_their_mean_size": 23.5}}}, {"quantity": "binding per atom, against lone adatoms, in eV", "methods_and_checks": ["Slab DFT in our DFT code, on the lowest flat and heaped clusters that a search with learned potentials and DFT found. Each semilocal method relaxed those, and any hybrid's or VASP's values are single points. A positive binding is a gain. One that breaks or much stretches a bond of the slab counts as reacted, and is used only where no other was found, or where most clusters react. A cluster is heaped if an atom sits on top of others, or stands over 1.2 Å above one and clearly further from the slab, so an upright one counts. Any other is called flat, and can be tilted, puckered or even three-dimensional. Either may be a saddle. This method missed our own marks against measurements. In r²SCAN+rVV10, dimers' binding on metals had a median error of 47% (0.09 eV; always guessing the measured median gives 34%), too strong in 6 of 14, with the right sign in 10 of 11 changes over 0.1 eV. Lone atoms' binding, nearly all on metals, had a median error of 26% (0.53 eV; always guessing the measured median gives 15%), too strong in 21 of 26, with the right sign in 48 of 62 changes over 0.1 eV. Whether the flat cluster of six is the lower gave the observed wetting in 50 of 59 pairs, and wrongly said 'wets' in 9 and 'does not wet' in 0, while guessing that metals alone are wetted gets 50. No nitride, silica or passivated face was among these. The search can miss a form's lowest cluster, and the slab, its mesh or a sheet's cell can be too small. A search of twice the effort from another seed, on 25 random pairs whose surface mostly stays intact, ended over 0.1 eV lower for 8 of 129 structures and as much higher for 1 (by at most 1.2 eV, or 11% of that one's binding against free atoms). It found 6 forms that the first hadn't, and missed 3. With a denser mesh (and a metal one layer thicker) or a wider sheet, the binding per atom of 12 clusters of four against free atoms moved by at most 0.09 eV (2%). Heaped less flat moved by at most 0.11 eV (10% of its mean size), but for one case whose new search missed the lowest heap, by 2.0 eV."], "members": [{"member": "Ag", "note": "Its flat form's atoms differ in height by 1.0 Å, so that form isn't a level layer. Its own record lists doubts.", "r²SCAN+rVV10": 0.57, "PBEsol": 0.54, "rev-vdW-DF2": 0.53, "HSE06+D3(BJ)": 0.6}, {"member": "Al", "note": "Its flat form's atoms differ in height by 1.4 Å, so that form isn't a level layer. Its own record lists doubts.", "r²SCAN+rVV10": 0.77, "PBEsol": 0.62, "rev-vdW-DF2": 0.65, "HSE06+D3(BJ)": 0.81}, {"member": "Au", "note": "Its flat form's atoms differ in height by 0.9 Å, so that form isn't a level layer. Its own record lists doubts.", "r²SCAN+rVV10": 0.67, "PBEsol": 0.65, "rev-vdW-DF2": 0.57, "HSE06+D3(BJ)": 0.69}, {"member": "Bi", "r²SCAN+rVV10": 0.82, "PBEsol": 0.78, "rev-vdW-DF2": 0.75, "HSE06+D3(BJ)": 0.88}, {"member": "Cu", "note": "Its flat form's atoms differ in height by 0.9 Å, so that form isn't a level layer. Its heaped form reaches 2.2 Å deeper than the flat one, into the surface or a hollow of it, and so isn't a mound on top. Its own record lists doubts.", "r²SCAN+rVV10": 0.7, "rev-vdW-DF2": 0.69, "HSE06+D3(BJ)": 0.71}, {"member": "Fe", "note": "Its flat form's atoms differ in height by 1.5 Å, so that form isn't a level layer. Its heaped form reaches 1.0 Å deeper than the flat one, into the surface or a hollow of it, and so isn't a mound on top. A reacted structure lies 2.1 eV lower in r²SCAN+rVV10. Its own record lists doubts.", "r²SCAN+rVV10": 0.6, "HSE06+D3(BJ)": 0.57}, {"member": "In", "note": "Its flat form's atoms differ in height by 1.6 Å, so that form isn't a level layer. Its own record lists doubts.", "r²SCAN+rVV10": 0.39, "PBEsol": 0.42, "rev-vdW-DF2": 0.34, "HSE06+D3(BJ)": 0.39}, {"member": "Mg", "note": "Its flat form's atoms differ in height by 2.0 Å, so that form isn't a level layer. Its own record lists doubts.", "r²SCAN+rVV10": 0.08, "PBEsol": 0.06, "rev-vdW-DF2": 0.04, "HSE06+D3(BJ)": 0.12}, {"member": "Mn", "note": "Its flat form's atoms differ in height by 1.0 Å, so that form isn't a level layer. Its own record lists doubts.", "r²SCAN+rVV10": 0.24, "PBEsol": 0.39, "rev-vdW-DF2": 0.37, "HSE06+D3(BJ)": 0.18}, {"member": "Nb", "note": "Its flat form's atoms differ in height by 2.2 Å, so that form isn't a level layer. Its heaped form reaches 1.1 Å deeper than the flat one, into the surface or a hollow of it, and so isn't a mound on top. A reacted structure lies 3.0 eV lower in r²SCAN+rVV10. In PBEsol and rev-vdW-DF2 its lone adatom is another, from a wider search. Its own record lists doubts.", "r²SCAN+rVV10": 1.06, "PBEsol": 1.26, "HSE06+D3(BJ)": 1.08}, {"member": "Pd", "note": "Its flat form's atoms differ in height by 1.0 Å, so that form isn't a level layer. A reacted structure lies 0.7 eV lower in r²SCAN+rVV10. Its own record lists doubts.", "r²SCAN+rVV10": 0.03, "PBEsol": -0.02, "rev-vdW-DF2": 0.03, "HSE06+D3(BJ)": -0.01}, {"member": "Re", "note": "Its flat form's atoms differ in height by 1.7 Å, so that form isn't a level layer. A reacted structure lies 1.4 eV lower in r²SCAN+rVV10. Its own record lists doubts.", "r²SCAN+rVV10": 1.67, "HSE06+D3(BJ)": 1.64}, {"member": "Sb", "r²SCAN+rVV10": 0.96, "PBEsol": 0.89, "rev-vdW-DF2": 0.85, "HSE06+D3(BJ)": 1.02}, {"member": "Sn", "note": "Its flat form's atoms differ in height by 1.3 Å, so that form isn't a level layer. Its own record lists doubts.", "r²SCAN+rVV10": 0.53, "PBEsol": 0.45, "rev-vdW-DF2": 0.44, "HSE06+D3(BJ)": 0.6}, {"member": "Zn", "note": "Its flat form's atoms differ in height by 1.8 Å, so that form isn't a level layer.", "r²SCAN+rVV10": 0.09, "PBEsol": 0.07, "rev-vdW-DF2": 0.03, "HSE06+D3(BJ)": 0.06}], "agreement": {"margin": 0.04, "all methods": {"on_each_member's_sign": {"agree": 12, "disagree": 0, "too_close_to_tell": 3}, "on_each_pair's_order": {"agree": 93, "disagree": 0, "too_close_to_tell": 12}}, "HSE06+D3(BJ) against r²SCAN+rVV10": {"on_each_member's_sign": {"agree": 14, "disagree": 0, "too_close_to_tell": 1}, "on_each_pair's_order": {"agree": 100, "disagree": 0, "too_close_to_tell": 5}, "mean_difference": 0.0107, "mean_absolute_difference_as_percent_of_the_mean_size": 5.9, "mean_absolute_difference_in_changes_between_members_as_percent_of_their_mean_size": 9.8}, "PBEsol against r²SCAN+rVV10": {"on_each_member's_sign": {"agree": 11, "disagree": 0, "too_close_to_tell": 1}, "on_each_pair's_order": {"agree": 61, "disagree": 0, "too_close_to_tell": 5}, "mean_difference": -0.00833, "mean_absolute_difference_as_percent_of_the_mean_size": 13.8, "mean_absolute_difference_in_changes_between_members_as_percent_of_their_mean_size": 24.5}, "rev-vdW-DF2 against r²SCAN+rVV10": {"on_each_member's_sign": {"agree": 9, "disagree": 0, "too_close_to_tell": 3}, "on_each_pair's_order": {"agree": 58, "disagree": 0, "too_close_to_tell": 8}, "mean_difference": -0.0467, "mean_absolute_difference_as_percent_of_the_mean_size": 14.0, "mean_absolute_difference_in_changes_between_members_as_percent_of_their_mean_size": 19.0}}}, {"quantity": "energy per atom over the bulk metal, in eV", "methods_and_checks": ["Slab DFT in our DFT code, on the lowest flat and heaped clusters that a search with learned potentials and DFT found. Each semilocal method relaxed those, and any hybrid's or VASP's values are single points. A positive binding is a gain. One that breaks or much stretches a bond of the slab counts as reacted, and is used only where no other was found, or where most clusters react. A cluster is heaped if an atom sits on top of others, or stands over 1.2 Å above one and clearly further from the slab, so an upright one counts. Any other is called flat, and can be tilted, puckered or even three-dimensional. Either may be a saddle. This method missed our own marks against measurements. In r²SCAN+rVV10, dimers' binding on metals had a median error of 47% (0.09 eV; always guessing the measured median gives 34%), too strong in 6 of 14, with the right sign in 10 of 11 changes over 0.1 eV. Lone atoms' binding, nearly all on metals, had a median error of 26% (0.53 eV; always guessing the measured median gives 15%), too strong in 21 of 26, with the right sign in 48 of 62 changes over 0.1 eV. Whether the flat cluster of six is the lower gave the observed wetting in 50 of 59 pairs, and wrongly said 'wets' in 9 and 'does not wet' in 0, while guessing that metals alone are wetted gets 50. No nitride, silica or passivated face was among these. The search can miss a form's lowest cluster, and the slab, its mesh or a sheet's cell can be too small. A search of twice the effort from another seed, on 25 random pairs whose surface mostly stays intact, ended over 0.1 eV lower for 8 of 129 structures and as much higher for 1 (by at most 1.2 eV, or 11% of that one's binding against free atoms). It found 6 forms that the first hadn't, and missed 3. With a denser mesh (and a metal one layer thicker) or a wider sheet, the binding per atom of 12 clusters of four against free atoms moved by at most 0.09 eV (2%). Heaped less flat moved by at most 0.11 eV (10% of its mean size), but for one case whose new search missed the lowest heap, by 2.0 eV."], "members": [{"member": "Ag", "note": "Its flat form's atoms differ in height by 1.0 Å, so that form isn't a level layer. Its own record lists doubts.", "r²SCAN+rVV10": 0.73, "PBEsol": 0.66, "rev-vdW-DF2": 0.62}, {"member": "Al", "note": "Its flat form's atoms differ in height by 1.4 Å, so that form isn't a level layer. Its own record lists doubts.", "r²SCAN+rVV10": 0.67, "PBEsol": 0.67, "rev-vdW-DF2": 0.53}, {"member": "Au", "note": "Its flat form's atoms differ in height by 0.9 Å, so that form isn't a level layer. Its own record lists doubts.", "r²SCAN+rVV10": 0.68, "PBEsol": 0.58, "rev-vdW-DF2": 0.56}, {"member": "Cu", "note": "Its flat form's atoms differ in height by 0.9 Å, so that form isn't a level layer. Its heaped form reaches 2.2 Å deeper than the flat one, into the surface or a hollow of it, and so isn't a mound on top. Its own record lists doubts.", "r²SCAN+rVV10": 0.96, "PBEsol": 0.84, "rev-vdW-DF2": 0.82}, {"member": "Fe", "note": "Its flat form's atoms differ in height by 1.5 Å, so that form isn't a level layer. Its heaped form reaches 1.0 Å deeper than the flat one, into the surface or a hollow of it, and so isn't a mound on top. A reacted structure lies 2.1 eV lower in r²SCAN+rVV10. Its own record lists doubts.", "r²SCAN+rVV10": 1.48, "PBEsol": 1.54, "rev-vdW-DF2": 1.47}, {"member": "Mg", "note": "Its flat form's atoms differ in height by 2.0 Å, so that form isn't a level layer. Its own record lists doubts.", "r²SCAN+rVV10": 0.1, "PBEsol": 0.13, "rev-vdW-DF2": 0.04}, {"member": "Nb", "note": "Its flat form's atoms differ in height by 2.2 Å, so that form isn't a level layer. Its heaped form reaches 1.1 Å deeper than the flat one, into the surface or a hollow of it, and so isn't a mound on top. A reacted structure lies 3.0 eV lower in r²SCAN+rVV10. In PBEsol and rev-vdW-DF2 its lone adatom is another, from a wider search. Its own record lists doubts.", "r²SCAN+rVV10": 1.43, "PBEsol": 1.27}, {"member": "Pd", "note": "Its flat form's atoms differ in height by 1.0 Å, so that form isn't a level layer. A reacted structure lies 0.7 eV lower in r²SCAN+rVV10. Its own record lists doubts.", "r²SCAN+rVV10": 0.48, "PBEsol": 0.3, "rev-vdW-DF2": 0.41}, {"member": "Re", "note": "Its flat form's atoms differ in height by 1.7 Å, so that form isn't a level layer. A reacted structure lies 1.4 eV lower in r²SCAN+rVV10. Its own record lists doubts.", "r²SCAN+rVV10": 2.46}, {"member": "Zn", "note": "Its flat form's atoms differ in height by 1.8 Å, so that form isn't a level layer.", "r²SCAN+rVV10": 0.57, "PBEsol": 0.55, "rev-vdW-DF2": 0.4}], "agreement": {"margin": 0.04, "all methods": {"on_each_member's_sign": {"agree": 8, "disagree": 0, "too_close_to_tell": 1}, "on_each_pair's_order": {"agree": 32, "disagree": 0, "too_close_to_tell": 4}}, "PBEsol against r²SCAN+rVV10": {"on_each_member's_sign": {"agree": 9, "disagree": 0}, "on_each_pair's_order": {"agree": 33, "disagree": 0, "too_close_to_tell": 3}, "mean_difference": -0.0622, "mean_absolute_difference_as_percent_of_the_mean_size": 10.4, "mean_absolute_difference_in_changes_between_members_as_percent_of_their_mean_size": 20.1}, "rev-vdW-DF2 against r²SCAN+rVV10": {"on_each_member's_sign": {"agree": 7, "disagree": 0, "too_close_to_tell": 1}, "on_each_pair's_order": {"agree": 26, "disagree": 0, "too_close_to_tell": 2}, "mean_difference": -0.102, "mean_absolute_difference_as_percent_of_the_mean_size": 14.5, "mean_absolute_difference_in_changes_between_members_as_percent_of_their_mean_size": 13.9}}}]}